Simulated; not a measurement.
{"series": "Adsorption of Ti(NMe2)4 on bixbyite Y₂O₃(111)", "what_changes": "how the surface is ended", "about": "These values are gathered from the members' own records, and the series may have further members that aren't given here. A pair of members is compared in the methods that have both. The methods disagree on it if two put it in opposite orders, each by more than any stated margin, and it's otherwise too close to tell if one is within that margin. Signs are counted likewise. A percentage is null where the mean size is within the margin. Agreement between methods doesn't show that they're right.", "quantities": [{"quantity": "adsorption energy, in eV", "methods_and_checks": ["Plane-wave PAW DFT, with one adsorbate in a periodic slab's cell. A learned potential proposed the poses, r²SCAN+rVV10 relaxed the best, and the other functionals took its lowest structure, which they relaxed again on metals and left as it was elsewhere, so another form may be lower in them. Each value is for the lowest structure found in which the adsorbate stays whole, counted from the clean slab and the free adsorbate, and is negative for binding. A member that reacted in every start, or in effect in its lowest structure, is missing. Reactions weren't searched for and no barrier was calculated, so a member with no remark on a lower product may be only metastable too. Members can also differ in their cell, as each one's coverage shows, and unlike surfaces in their slab's thickness and in how fully they're ended."], "members": [{"member": "bare bixbyite Y₂O₃(111)", "note": "0.5 per nm²; Ti bonded to the surface's O at 1.90 Å; its class is unchecked against measurements", "r²SCAN+rVV10": -2.73, "rev-vdW-DF2": -2.23, "RPBE-D3": -2.32, "HSE06-D3": -2.99, "ωB97M-V": -2.88}, {"member": "fluorinated bixbyite Y₂O₃(111), with 3.1 bridging F per nm²", "note": "0.5 per nm²; Ti bonded to the surface's O at 2.07 Å; its class is unchecked against measurements", "r²SCAN+rVV10": -2.06, "rev-vdW-DF2": -1.52, "RPBE-D3": -1.54, "HSE06-D3": -2.21, "ωB97M-V": -2.1}, {"member": "hydroxylated bixbyite Y₂O₃(111), with 3.1 bridging OH per nm²", "note": "0.5 per nm²; Ti bonded to the surface's O at 1.82 Å, with 1 O–H bond of the slab opened; its class is unchecked against measurements", "r²SCAN+rVV10": -2.27, "rev-vdW-DF2": -1.75, "RPBE-D3": -1.85, "HSE06-D3": -2.5, "ωB97M-V": -2.36}], "agreement": {"margin": 0.05, "all methods": {"on_each_member's_sign": {"agree": 3, "disagree": 0}, "on_each_pair's_order": {"agree": 3, "disagree": 0}}, "rev-vdW-DF2 against r²SCAN+rVV10": {"on_each_member's_sign": {"agree": 3, "disagree": 0}, "on_each_pair's_order": {"agree": 3, "disagree": 0}, "mean_difference": 0.52, "mean_absolute_difference_as_percent_of_the_mean_size": 22.1, "mean_absolute_difference_in_changes_between_members_as_percent_of_their_mean_size": 6.0}, "RPBE-D3 against r²SCAN+rVV10": {"on_each_member's_sign": {"agree": 3, "disagree": 0}, "on_each_pair's_order": {"agree": 3, "disagree": 0}, "mean_difference": 0.45, "mean_absolute_difference_as_percent_of_the_mean_size": 19.1, "mean_absolute_difference_in_changes_between_members_as_percent_of_their_mean_size": 16.4}, "HSE06-D3 against r²SCAN+rVV10": {"on_each_member's_sign": {"agree": 3, "disagree": 0}, "on_each_pair's_order": {"agree": 3, "disagree": 0}, "mean_difference": -0.213, "mean_absolute_difference_as_percent_of_the_mean_size": 9.1, "mean_absolute_difference_in_changes_between_members_as_percent_of_their_mean_size": 16.4}, "ωB97M-V against r²SCAN+rVV10": {"on_each_member's_sign": {"agree": 3, "disagree": 0}, "on_each_pair's_order": {"agree": 3, "disagree": 0}, "mean_difference": -0.0933, "mean_absolute_difference_as_percent_of_the_mean_size": 4.0, "mean_absolute_difference_in_changes_between_members_as_percent_of_their_mean_size": 16.4}}}]}